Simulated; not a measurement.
{"material": "amorphous Si₃₆La₃₂Sc₂₂Ta₁₀ oxide", "family": "silicate, aluminate and oxynitride glasses", "design": {"Al": 0, "Mg": 0, "Sr": 0, "La": 32, "Y": 0, "Sc": 22, "Ta": 10, "Ti": 0, "nitrogen": 0}, "nominal_atomic_percent": {"Si": 12.95, "La": 11.51, "Sc": 7.91, "Ta": 3.6, "O": 64.03}, "method": "One small cell of this glass, which a learned potential quenched from the melt. r²SCAN in the DFT code relaxed the atoms without spin, in a cell whose volume the potential had set, and HSE06 was run on the result. A gap lies between a cell's highest filled and lowest empty levels at Γ, so tail and defect states count. The formation energy is from the elements' crystals and O₂ and N₂ molecules, with no correction. The quench is many orders of magnitude faster than any real melt's, and the glass has no hydrogen or pores, so a deposited film may be denser or lighter. This composition may crystallise or unmix when it is really melted.", "check_against_measurements": "None of these values has been checked against measurements.", "atoms_in_the_cell": {"La": 9, "O": 50, "Sc": 6, "Si": 10, "Ta": 3}, "shows_crystalline_order": false, "formation_energy_ev_per_atom": -3.378, "r2scan_gap_ev": 4.313, "hse06_gap_ev": 5.441, "relaxation": {"converged": true, "steps": 8, "energy_change_ev": -0.153, "largest_force_left_ev_per_angstrom": 0.028}, "structure_from_the_learned_potential": {"cubic_cell_side_angstrom": 10.298, "positions_angstrom": {"La": [[3.991, 8.887, 2.454], [8.139, 8.876, 2.535], [9.467, 7.676, 9.091], [9.279, 0.975, 7.749], [6.735, 2.425, 2.253], [0.633, 4.72, 7.752], [4.5, 5.449, 7.3], [1.561, 5.692, 1.43], [3.139, 2.271, 0.588]], "O": [[1.391, 9.243, 9.389], [4.664, 6.174, 2.061], [6.991, 0.743, 8.701], [9.977, 1.731, 5.534], [5.069, 1.959, 5.11], [3.427, 8.066, 8.194], [7.586, 0.274, 0.99], [9.509, 4.353, 5.783], [1.7, 0.784, 6.871], [5.257, 6.445, 9.75], [5.999, 8.016, 3.341], [7.786, 2.396, 6.481], [5.979, 0.302, 3.274], [7.019, 5.393, 3.397], [0.113, 1.028, 0.11], [0.989, 3.472, 0.794], [2.184, 0.06, 1.427], [8.67, 3.095, 0.901], [2.917, 7.749, 0.681], [4.637, 4.713, 4.856], [2.246, 4.632, 3.771], [10.16, 6.84, 7.005], [6.259, 4.432, 0.811], [8.418, 7.354, 4.785], [1.554, 8.884, 5.72], [5.411, 3.613, 7.89], [5.688, 9.094, 10.197], [0.701, 6.592, 4.337], [1.45, 6.574, 9.303], [4.355, 2.971, 2.612], [3.544, 4.636, 0.286], [2.392, 5.796, 6.256], [3.342, 7.048, 4.021], [9.833, 2.892, 8.841], [4.06, 0.952, 7.581], [7.022, 7.766, 8.267], [8.386, 3.159, 3.86], [2.894, 3.108, 6.247], [10.135, 8.824, 1.053], [2.273, 1.754, 3.891], [5.725, 6.881, 5.798], [9.264, 5.517, 9.451], [3.953, 9.819, 4.865], [5.281, 1.329, 0.422], [7.538, 7.309, 0.519], [9.024, 9.102, 6.848], [9.593, 5.715, 2.135], [2.312, 2.726, 8.705], [9.912, 9.498, 4.103], [6.316, 10.111, 5.965]], "Sc": [[3.177, 9.491, 6.77], [1.051, 0.495, 4.814], [8.221, 5.171, 0.762], [7.125, 8.273, 6.262], [5.944, 1.902, 7.221], [8.974, 5.399, 4.011]], "Si": [[6.413, 0.32, 10.168], [10.031, 2.667, 0.15], [2.231, 6.037, 4.674], [2.753, 1.945, 7.383], [4.933, 5.347, 0.687], [2.415, 7.884, 9.449], [5.353, 0.37, 4.763], [6.354, 7.661, 9.74], [8.86, 2.901, 5.367], [0.894, 9.939, 0.557]], "Ta": [[10.15, 8.035, 5.524], [3.508, 3.128, 4.293], [5.462, 6.258, 3.927]]}}, "structure_relaxed_by_dft": {"cubic_cell_side_angstrom": 10.298, "positions_angstrom": {"La": [[4.016, 8.908, 2.412], [8.138, 8.867, 2.566], [9.452, 7.704, 9.102], [9.294, 0.969, 7.768], [6.728, 2.427, 2.254], [0.638, 4.742, 7.762], [4.527, 5.389, 7.254], [1.573, 5.698, 1.419], [3.155, 2.277, 0.542]], "O": [[1.365, 9.258, 9.392], [4.679, 6.115, 2.068], [6.988, 0.675, 8.715], [9.982, 1.788, 5.573], [5.089, 1.956, 5.109], [3.412, 8.119, 8.17], [7.598, 0.258, 0.997], [9.473, 4.385, 5.818], [1.714, 0.8, 6.836], [5.25, 6.417, 9.746], [5.988, 8.024, 3.337], [7.782, 2.378, 6.523], [6.029, 0.313, 3.279], [7.038, 5.422, 3.334], [0.079, 1.026, 0.12], [1.004, 3.475, 0.772], [2.172, 0.081, 1.426], [8.689, 3.1, 0.937], [2.928, 7.783, 0.656], [4.675, 4.707, 4.833], [2.251, 4.638, 3.776], [10.174, 6.86, 7.028], [6.271, 4.404, 0.783], [8.422, 7.356, 4.791], [1.527, 8.928, 5.706], [5.383, 3.533, 7.912], [5.698, 9.05, 10.236], [0.682, 6.603, 4.362], [1.471, 6.592, 9.303], [4.377, 2.955, 2.601], [3.55, 4.627, 0.288], [2.392, 5.806, 6.248], [3.318, 7.051, 3.988], [9.805, 2.91, 8.857], [4.049, 0.938, 7.569], [6.997, 7.751, 8.274], [8.333, 3.191, 3.916], [2.948, 3.106, 6.23], [10.128, 8.832, 1.08], [2.245, 1.796, 3.875], [5.766, 6.866, 5.78], [9.347, 5.533, 9.52], [3.949, 9.849, 4.805], [5.266, 1.27, 0.43], [7.548, 7.262, 0.497], [9.011, 9.096, 6.833], [9.59, 5.703, 2.161], [2.293, 2.721, 8.674], [9.875, 9.532, 4.13], [6.29, 10.072, 5.951]], "Sc": [[3.17, 9.511, 6.718], [1.022, 0.545, 4.809], [8.235, 5.162, 0.781], [7.103, 8.268, 6.288], [5.937, 1.861, 7.244], [8.957, 5.391, 4.025]], "Si": [[6.416, 0.279, 10.187], [10.032, 2.674, 0.155], [2.221, 6.05, 4.671], [2.772, 1.959, 7.359], [4.949, 5.318, 0.683], [2.418, 7.916, 9.425], [5.363, 0.375, 4.748], [6.344, 7.626, 9.748], [8.835, 2.931, 5.416], [0.881, 9.944, 0.571]], "Ta": [[10.138, 8.049, 5.538], [3.513, 3.126, 4.27], [5.483, 6.244, 3.908]]}}, "run_times": ["a learned potential's quench at 7 K/ps in LAMMPS, 4 melts to a run, 4 runs (400 to 401 atoms): 3,427 to 4,144 s each on 4 vCPUs (AMD EPYC).", "a learned potential's quench of 6 small cells in LAMMPS (78 atoms): 211 s on 4 vCPUs (AMD EPYC).", "r²SCAN relaxation, 6 runs (78 to 80 atoms): 45 to 288 s each on 16 vCPUs (AMD EPYC, Intel Xeon).", "r²SCAN single point, 6 runs (78 to 80 atoms): 8 to 17 s each on 16 vCPUs (Intel Xeon).", "HSE06 single point, 6 runs (78 to 80 atoms): 16 to 48 s each on 16 vCPUs (AMD EPYC, Intel Xeon)."]}